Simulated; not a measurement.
{"series": "Thermal ALD on Ni(111) with O2", "what_changes": "the metal's precursor", "about": "These values are gathered from the members' own records, and the series may have further members that aren't given here. A pair of members is compared in the methods that have both. The methods disagree on it if two put it in opposite orders, each by more than any stated margin, and it's otherwise too close to tell if one is within that margin. Signs are counted likewise. A percentage is null where the mean size is within the margin. Agreement between methods doesn't show that they're right.", "quantities": [{"quantity": "the lowest temperature at which the film grows, limited or not, in K", "methods_and_checks": ["Our own mean-field simulations of thermal ALD on one face of the film, every 25 °C from 50 to 650 °C, with rate constants from plane-wave DFT: rev-vdW-DF2's structures and vibrations, and each functional's single points. Doses are 10 Pa of the precursor for 2 s and 100 Pa of each co-reactant for 10 s. optB88-vdW is close kin to rev-vdW-DF2, and RPBE has no dispersion, which can give a molecule a false barrier to landing. The model has only the film's own surface and buries free carbon only where a quantity says so, so it can miss the decomposition that ends a real window. It assumes that by-products never return, so that an uphill cycle can run, that a dose of Si or B limits itself, and that just one layer of a compound film can react in a cycle, and mixes freely. It also assumes that H and a co-reactant's own species don't crowd the precursor's, though in DFT's layers they do. Many windows rest on that, so a note gives rev-vdW-DF2's value with shared crowding where it differs. Each cycle has its own list of steps, whose choice can change a carbon-bearing precursor's growth hundreds of times, and decide whether there is any. A full layer can jam, since a step's products need their whole size in it, which can give a false lack of growth. Growth can be very sensitive to those sizes: making one residue 7% smaller cut one cycle's a hundredfold, and giving fragments that differ only in H their own sizes, in place of one, moved some onsets by over 200 K, in several functionals alike. Growth counts as the film's where it's near its composition, the precursor doesn't go on depositing with its residues, and no one foreign solid stays favoured, with over one atom a nm² of its foreign elements on the face, through all the doses (in unlimited growth, the precursor's) of the last cycle, or of most of the last ones where they swing. One usually is after some dose, so a real film may be impure. Growth doesn't count as self-limited where a longer dose of the precursor, or of a co-reactant with Al or Zn, was found to raise the deposit steeply, to several layers. All four functionals put every checked deposition from a halide, a carbonyl or RuO4 too far uphill, by about half of its enthalpy's mean size, so a lack of growth, or etching, may be false even where they agree. This model missed our pass mark against published processes (70% of each outcome right, and temperatures within 50 K, better than guessing their median and 75% in order). So did an earlier version, whose cases guided its changes. It ran at its own doses, on flat faces, and is fitted to no case, but wasn't built blind to any. Growth counted, self-limited or not, at any temperature that the paper tried, unless one foreign solid stayed favoured. The figures are rev-vdW-DF2's. Its new cases are too few for a pass. Of 6 processes that grew the metal, it grew it in 3, but all of those are just old cases with one more dose. In 6 that grew an oxide or a nitride, it grew no metal, but nothing else either. For 7 precursors, its temperatures of decomposition were a mean 219 K from the published ones (42% of the absolute temperature; +162 K with its sign), or 120 K (23%; +40 K) if their carbon can become graphite, against 85 K for guessing their median. Many of the published ones are only upper bounds, and one is disputed. On the old cases, which are no test of the changes, it grew the metal in 19 of the 24 that did (RPBE in 4, and rev-vdW-DF2 in 2 if every adsorbate crowds every other), and wrongly in 3 of the 11 that didn't. It was off by 78 K (16%; +58 K) in 18 lowest reported temperatures of growth, against 47 K for guessing, and by 267 K (50%; +255 K) in 8 of decomposition, or 126 K (24%; +37 K) with graphite, against 86 K. Temperatures outside 50 to 650 °C count as those ends, and without graphite 9 of the 15 precursors didn't decompose below 650 °C. Most of the processes that grew the metal burn the ligands of Ru, Rh or Ir, and none confirms the model's growth from a chloride, or of a silicide or an aluminide. The model also missed our pass mark on published processes for Co, Cu, Ni, Pt, W and four nitrides, with no silicide or aluminide among them. They were listed beforehand, but the model was then changed after runs on closely related cycles, and a few weren't calculated. In rev-vdW-DF2 it grew the metal in 13 of 15 that did (7 if every adsorbate crowds every other, and 4 in RPBE), though two of those were only a Cu precursor's own decomposition. The count stayed at 13 until more of nitrogen's steps were added, which made it 14, but that came after these results had been seen, so the gain is no test. It grew the metal in just 2 of 12 more that had been set aside as poorer tests. It grew a conducting nitride in 2 of 10 that did, and only from 450 °C. Of 28 that gave an oxide, another nitride or nothing, it wrongly grew the conductor in 11 (4 with that crowding), and nothing in 14. With O₂ or O₃ as the only co-reactant, all 12 processes of Co, Cu, Ni and W really gave oxides, but it gave the metal in 7. It was off by a mean 122 K (23% of the absolute temperature; +89 K with its sign) in 11 lowest reported temperatures of growth, most of all on the nitrides, against 79 K for guessing their median. In 11 temperatures of decomposition, many only bounds and none on Cu or Ni, it was off by 264 K (51%; +264 K), or 135 K (26%; +84 K) with graphite, against 66 K. Those figures count as 650 °C the 2 that didn't grow below that, and the 7 that didn't decompose (1 with graphite)."], "members": [{"member": "Ni(CH2CHCH2)2", "note": "None up to 923 K in RPBE. With shared crowding, none. The cycles already deposit from 448 K in r²SCAN+rVV10 (solid NiO), and only the favouring of that solid keeps this from counting. How much of it would form wasn't calculated. At 200 °C rev-vdW-DF2 favours solid C after Ni(CH2CHCH2)2, by 1.19 eV an atom; and NiO after O2, by 0.46 eV an atom. The model keeps such atoms on top, for another dose to remove, so a real film may be less pure, or that solid. With O2 or O3 alone, all 12 checked published processes of Co, Cu, Ni and W gave oxides, which can't grow in these cycles, so the growth of metallic Ni is probably false. With no Hubbard U, rev-vdW-DF2 forms NiO from its elements with a static energy of -1.50 eV, 40% less in size than r²SCAN+rVV10's -2.51, so it may miss an oxide. The precursor's carbon has no sink in the model's main runs, so any that stays shuts the face, and limits the growth by assumption. A lack of deposition by the precursor alone, or a window's upper end, is therefore no sign that it's stable. In the other limit, if its carbon can also become graphite with no barrier, which may be too easy, the precursor alone first goes on depositing at 150 °C in rev-vdW-DF2. Only bare C atoms and chains become graphite, so any other fragments can jam the face, and delay that by over 100 K. NiO leaves as fast as its vapour pressure in the model allows at 550 to 650 °C in RPBE. That rate is an upper bound, and the pressure can be several powers of ten off, so any etching, onset or end of growth there is unsure. Near or below the simulated amounts of O*, DFT's layers rebuild the face or react, so their saturation is unsure, and a real face may go on reacting.", "rev-vdW-DF2": 423.0, "r²SCAN+rVV10": 498.0, "optB88-vdW": 423.0}, {"member": "Ni(CH2CHCH2)Cp", "note": "None up to 923 K in RPBE. With shared crowding, 798 K. The cycles already deposit from 498 K in rev-vdW-DF2 (solid C) and 498 K in r²SCAN+rVV10 (solid C), and only the favouring of that solid keeps this from counting. How much of it would form wasn't calculated. At 325 °C rev-vdW-DF2 favours solid C after Ni(CH2CHCH2)Cp, by 0.93 eV an atom; and NiO after O2, by 0.39 eV an atom. The model keeps such atoms on top, for another dose to remove, so a real film may be less pure, or that solid. With O2 or O3 alone, all 12 checked published processes of Co, Cu, Ni and W gave oxides, which can't grow in these cycles, so the growth of metallic Ni is probably false. With no Hubbard U, rev-vdW-DF2 forms NiO from its elements with a static energy of -1.50 eV, 40% less in size than r²SCAN+rVV10's -2.51, so it may miss an oxide. The precursor's carbon has no sink in the model's main runs, so any that stays shuts the face, and limits the growth by assumption. A lack of deposition by the precursor alone, or a window's upper end, is therefore no sign that it's stable. In the other limit, if its carbon can also become graphite with no barrier, which may be too easy, the precursor alone first goes on depositing at 300 °C in rev-vdW-DF2. Only bare C atoms and chains become graphite, so any other fragments can jam the face, and delay that by over 100 K. NiO leaves as fast as its vapour pressure in the model allows at 550 to 650 °C in RPBE. That rate is an upper bound, and the pressure can be several powers of ten off, so any etching, onset or end of growth there is unsure. Near or below the simulated amounts of O*, DFT's layers rebuild the face or react, so their saturation is unsure, and a real face may go on reacting.", "rev-vdW-DF2": 523.0, "r²SCAN+rVV10": 523.0, "optB88-vdW": 523.0}, {"member": "Ni(CO)4", "note": "Perhaps lower in rev-vdW-DF2, optB88-vdW and RPBE. With shared crowding, 523 K. The cycles already deposit from 323 K in r²SCAN+rVV10 (solid NiO), and only the favouring of that solid keeps this from counting. How much of it would form wasn't calculated. At 75 °C rev-vdW-DF2 favours solid NiO after O2, by 0.54 eV an atom. The model keeps such atoms on top, for another dose to remove, so a real film may be less pure, or that solid. With O2 or O3 alone, all 12 checked published processes of Co, Cu, Ni and W gave oxides, which can't grow in these cycles, so the growth of metallic Ni is probably false. With no Hubbard U, rev-vdW-DF2 forms NiO from its elements with a static energy of -1.50 eV, 40% less in size than r²SCAN+rVV10's -2.51, so it may miss an oxide. The precursor's carbon has no sink in the model's main runs, so any that stays shuts the face, and limits the growth by assumption. A lack of deposition by the precursor alone, or a window's upper end, is therefore no sign that it's stable. In the other limit, if its carbon can also become graphite with no barrier, which may be too easy, the precursor alone first goes on depositing at 75 °C in rev-vdW-DF2. Only bare C atoms and chains become graphite, so any other fragments can jam the face, and delay that by over 100 K. NiO leaves as fast as its vapour pressure in the model allows at 550 to 650 °C in RPBE. That rate is an upper bound, and the pressure can be several powers of ten off, so any etching, onset or end of growth there is unsure. Near or below the simulated amounts of O*, DFT's layers rebuild the face or react, so their saturation is unsure, and a real face may go on reacting.", "rev-vdW-DF2": 323.0, "r²SCAN+rVV10": 373.0, "optB88-vdW": 323.0, "RPBE": 323.0}, {"member": "Ni(EtCp)2", "note": "None up to 923 K in RPBE. With shared crowding, none. The cycles already deposit from 423 K in rev-vdW-DF2 (solid C) and 473 K in r²SCAN+rVV10 (solid C), and only the favouring of that solid keeps this from counting. How much of it would form wasn't calculated. At 300 °C rev-vdW-DF2 favours solid C after Ni(EtCp)2, by 0.93 eV an atom; and NiO after O2, by 0.41 eV an atom. The model keeps such atoms on top, for another dose to remove, so a real film may be less pure, or that solid. With O2 or O3 alone, all 12 checked published processes of Co, Cu, Ni and W gave oxides, which can't grow in these cycles, so the growth of metallic Ni is probably false. With no Hubbard U, rev-vdW-DF2 forms NiO from its elements with a static energy of -1.50 eV, 40% less in size than r²SCAN+rVV10's -2.51, so it may miss an oxide. The precursor's carbon has no sink in the model's main runs, so any that stays shuts the face, and limits the growth by assumption. A lack of deposition by the precursor alone, or a window's upper end, is therefore no sign that it's stable. In the other limit, if its carbon can also become graphite with no barrier, which may be too easy, the precursor alone first goes on depositing at 350 °C in rev-vdW-DF2. Only bare C atoms and chains become graphite, so any other fragments can jam the face, and delay that by over 100 K. NiO leaves as fast as its vapour pressure in the model allows at 550 to 650 °C in RPBE. That rate is an upper bound, and the pressure can be several powers of ten off, so any etching, onset or end of growth there is unsure. Near or below the simulated amounts of O*, DFT's layers rebuild the face or react, so their saturation is unsure, and a real face may go on reacting.", "rev-vdW-DF2": 448.0, "r²SCAN+rVV10": 498.0, "optB88-vdW": 448.0}, {"member": "Ni(Me-amd)2", "note": "None up to 923 K in RPBE. With shared crowding, none. At 275 °C rev-vdW-DF2 favours solid C after Ni(Me-amd)2, by 1.01 eV an atom; and NiO after O2, by 0.42 eV an atom. The model keeps such atoms on top, for another dose to remove, so a real film may be less pure, or that solid. With O2 or O3 alone, all 12 checked published processes of Co, Cu, Ni and W gave oxides, which can't grow in these cycles, so the growth of metallic Ni is probably false. With no Hubbard U, rev-vdW-DF2 forms NiO from its elements with a static energy of -1.50 eV, 40% less in size than r²SCAN+rVV10's -2.51, so it may miss an oxide. The precursor's carbon has no sink in the model's main runs, so any that stays shuts the face, and limits the growth by assumption. A lack of deposition by the precursor alone, or a window's upper end, is therefore no sign that it's stable. In the other limit, if its carbon can also become graphite with no barrier, which may be too easy, the precursor alone first goes on depositing at 300 °C in rev-vdW-DF2. Only bare C atoms and chains become graphite, so any other fragments can jam the face, and delay that by over 100 K. NiO leaves as fast as its vapour pressure in the model allows at 550 to 650 °C in RPBE. That rate is an upper bound, and the pressure can be several powers of ten off, so any etching, onset or end of growth there is unsure. Near or below the simulated amounts of CN* and O*, DFT's layers rebuild the face or react, so their saturation is unsure, and a real face may go on reacting.", "rev-vdW-DF2": 423.0, "r²SCAN+rVV10": 573.0, "optB88-vdW": 448.0}, {"member": "Ni(acac)2", "note": "None up to 923 K in RPBE. With shared crowding, none. The cycles already deposit from 448 K in r²SCAN+rVV10 (solid NiO), and only the favouring of that solid keeps this from counting. How much of it would form wasn't calculated. At 300 °C rev-vdW-DF2 favours solid C after Ni(acac)2, by 0.96 eV an atom; and NiO after O2, by 0.41 eV an atom. The model keeps such atoms on top, for another dose to remove, so a real film may be less pure, or that solid. With O2 or O3 alone, all 12 checked published processes of Co, Cu, Ni and W gave oxides, which can't grow in these cycles, so the growth of metallic Ni is probably false. With no Hubbard U, rev-vdW-DF2 forms NiO from its elements with a static energy of -1.50 eV, 40% less in size than r²SCAN+rVV10's -2.51, so it may miss an oxide. The precursor's carbon has no sink in the model's main runs, so any that stays shuts the face, and limits the growth by assumption. A lack of deposition by the precursor alone, or a window's upper end, is therefore no sign that it's stable. In the other limit, if its carbon can also become graphite with no barrier, which may be too easy, the precursor alone first goes on depositing at 225 °C in rev-vdW-DF2. Only bare C atoms and chains become graphite, so any other fragments can jam the face, and delay that by over 100 K. NiO leaves as fast as its vapour pressure in the model allows at 550 to 650 °C in RPBE. That rate is an upper bound, and the pressure can be several powers of ten off, so any etching, onset or end of growth there is unsure. Near or below the simulated amounts of O*, DFT's layers rebuild the face or react, so their saturation is unsure, and a real face may go on reacting.", "rev-vdW-DF2": 448.0, "r²SCAN+rVV10": 473.0, "optB88-vdW": 448.0}, {"member": "Ni(dmap)2", "note": "None up to 923 K in optB88-vdW and RPBE. With shared crowding, none. The cycles already deposit from 473 K in r²SCAN+rVV10 (solid NiO) and 573 K in optB88-vdW (solid C), and only the favouring of that solid keeps this from counting. How much of it would form wasn't calculated. At 250 °C rev-vdW-DF2 favours solid C after Ni(dmap)2, by 0.85 eV an atom; and NiO after O2, by 0.43 eV an atom. The model keeps such atoms on top, for another dose to remove, so a real film may be less pure, or that solid. With O2 or O3 alone, all 12 checked published processes of Co, Cu, Ni and W gave oxides, which can't grow in these cycles, so the growth of metallic Ni is probably false. With no Hubbard U, rev-vdW-DF2 forms NiO from its elements with a static energy of -1.50 eV, 40% less in size than r²SCAN+rVV10's -2.51, so it may miss an oxide. The precursor's carbon has no sink in the model's main runs, so any that stays shuts the face, and limits the growth by assumption. A lack of deposition by the precursor alone, or a window's upper end, is therefore no sign that it's stable. In the other limit, if its carbon can also become graphite with no barrier, which may be too easy, the precursor alone first goes on depositing at 150 °C in rev-vdW-DF2. Only bare C atoms and chains become graphite, so any other fragments can jam the face, and delay that by over 100 K. NiO leaves as fast as its vapour pressure in the model allows at 550 to 650 °C in RPBE. That rate is an upper bound, and the pressure can be several powers of ten off, so any etching, onset or end of growth there is unsure. Near or below the simulated amounts of O*, DFT's layers rebuild the face or react, so their saturation is unsure, and a real face may go on reacting.", "rev-vdW-DF2": 523.0, "r²SCAN+rVV10": 498.0}, {"member": "Ni(iPr-dad)2", "note": "None up to 923 K in RPBE. With shared crowding, none. The cycles already deposit from 498 K in rev-vdW-DF2 (solid C) and 498 K in r²SCAN+rVV10 (solid NiO), and only the favouring of that solid keeps this from counting. How much of it would form wasn't calculated. At 325 °C rev-vdW-DF2 favours solid C after Ni(iPr-dad)2, by 0.90 eV an atom; and NiO after O2, by 0.39 eV an atom. The model keeps such atoms on top, for another dose to remove, so a real film may be less pure, or that solid. With O2 or O3 alone, all 12 checked published processes of Co, Cu, Ni and W gave oxides, which can't grow in these cycles, so the growth of metallic Ni is probably false. With no Hubbard U, rev-vdW-DF2 forms NiO from its elements with a static energy of -1.50 eV, 40% less in size than r²SCAN+rVV10's -2.51, so it may miss an oxide. The precursor's carbon has no sink in the model's main runs, so any that stays shuts the face, and limits the growth by assumption. A lack of deposition by the precursor alone, or a window's upper end, is therefore no sign that it's stable. In the other limit, if its carbon can also become graphite with no barrier, which may be too easy, the precursor alone first goes on depositing at 200 °C in rev-vdW-DF2. Only bare C atoms and chains become graphite, so any other fragments can jam the face, and delay that by over 100 K. NiO leaves as fast as its vapour pressure in the model allows at 550 to 650 °C in RPBE. That rate is an upper bound, and the pressure can be several powers of ten off, so any etching, onset or end of growth there is unsure. Near or below the simulated amounts of O*, DFT's layers rebuild the face or react, so their saturation is unsure, and a real face may go on reacting.", "rev-vdW-DF2": 523.0, "r²SCAN+rVV10": 523.0, "optB88-vdW": 523.0}, {"member": "Ni(tmeda)Cl2", "note": "None up to 923 K in rev-vdW-DF2, r²SCAN+rVV10 and RPBE. With shared crowding, 848 K. The cycles already deposit from 748 K in RPBE (solid C), and only the favouring of that solid keeps this from counting. How much of it would form wasn't calculated. With O2 or O3 alone, all 12 checked published processes of Co, Cu, Ni and W gave oxides, which can't grow in these cycles, so the growth of metallic Ni is probably false. With no Hubbard U, rev-vdW-DF2 forms NiO from its elements with a static energy of -1.50 eV, 40% less in size than r²SCAN+rVV10's -2.51, so it may miss an oxide. The precursor's carbon has no sink in the model's main runs, so any that stays shuts the face, and limits the growth by assumption. A lack of deposition by the precursor alone, or a window's upper end, is therefore no sign that it's stable. In the other limit, if its carbon can also become graphite with no barrier, which may be too easy, the precursor alone first goes on depositing at 500 °C in rev-vdW-DF2. Only bare C atoms and chains become graphite, so any other fragments can jam the face, and delay that by over 100 K. NiO leaves as fast as its vapour pressure in the model allows at 550 to 650 °C in RPBE. That rate is an upper bound, and the pressure can be several powers of ten off, so any etching, onset or end of growth there is unsure. Each functional takes free Ni(tmeda)Cl2 at its own lowest spin, with 0 unpaired electrons in rev-vdW-DF2, but 2 in r²SCAN+rVV10 and 2 in RPBE. On the face they all began from rev-vdW-DF2's spin, so one that favours another may bind it too weakly, by up to several tenths of an eV.", "optB88-vdW": 873.0}, {"member": "NiCl2", "note": "None up to 923 K in r²SCAN+rVV10 and RPBE. The cycles already deposit from 648 K in rev-vdW-DF2 (solid NiO), 673 K in r²SCAN+rVV10 (solid NiO) and 673 K in optB88-vdW (solid NiO), and only the favouring of that solid keeps this from counting. How much of it would form wasn't calculated. With O2 or O3 alone, all 12 checked published processes of Co, Cu, Ni and W gave oxides, which can't grow in these cycles, so the growth of metallic Ni is probably false. For this halide the functionals may err downhill. rev-vdW-DF2's enthalpy of NiCl2(g) → Ni(s) + Cl2(g) at 25 °C is 0.29 eV, 63% under CCSD(T)'s 0.78 (which uses the metal's measured sublimation), and optB88-vdW's is near it. So their growth, above all by the precursor alone, may be false or begin too cold. With no Hubbard U, rev-vdW-DF2 forms NiO from its elements with a static energy of -1.50 eV, 40% less in size than r²SCAN+rVV10's -2.51, so it may miss an oxide. NiO leaves as fast as its vapour pressure in the model allows at 550 to 650 °C in RPBE. That rate is an upper bound, and the pressure can be several powers of ten off, so any etching, onset or end of growth there is unsure. In rev-vdW-DF2 NiCl2's dose is over 10,000 times its vapour pressure at 50 to 275 °C, so it would probably just condense there. The model doesn't let it, so any growth there may be false. Near or below the simulated amounts of O*, DFT's layers rebuild the face or react, so their saturation is unsure, and a real face may go on reacting.", "rev-vdW-DF2": 798.0, "optB88-vdW": 898.0}, {"member": "NiCp(NO)", "note": "With shared crowding, 673 K. The cycles already deposit from 498 K in r²SCAN+rVV10 (solid NiO), 523 K in optB88-vdW (solid NiO) and 498 K in RPBE (solid C), and only the favouring of that solid keeps this from counting. How much of it would form wasn't calculated. At 325 °C rev-vdW-DF2 favours solid C after NiCp(NO), by 1.05 eV an atom; and NiO after O2, by 0.39 eV an atom. The model keeps such atoms on top, for another dose to remove, so a real film may be less pure, or that solid. With O2 or O3 alone, all 12 checked published processes of Co, Cu, Ni and W gave oxides, which can't grow in these cycles, so the growth of metallic Ni is probably false. With no Hubbard U, rev-vdW-DF2 forms NiO from its elements with a static energy of -1.50 eV, 40% less in size than r²SCAN+rVV10's -2.51, so it may miss an oxide. The precursor's carbon has no sink in the model's main runs, so any that stays shuts the face, and limits the growth by assumption. A lack of deposition by the precursor alone, or a window's upper end, is therefore no sign that it's stable. In the other limit, if its carbon can also become graphite with no barrier, which may be too easy, the precursor alone first goes on depositing at 300 °C in rev-vdW-DF2. Only bare C atoms and chains become graphite, so any other fragments can jam the face, and delay that by over 100 K. NiO leaves as fast as its vapour pressure in the model allows at 550 to 650 °C in RPBE. That rate is an upper bound, and the pressure can be several powers of ten off, so any etching, onset or end of growth there is unsure. Near or below the simulated amounts of O*, DFT's layers rebuild the face or react, so their saturation is unsure, and a real face may go on reacting.", "rev-vdW-DF2": 523.0, "r²SCAN+rVV10": 648.0, "optB88-vdW": 548.0, "RPBE": 523.0}, {"member": "NiCp2", "note": "None up to 923 K in RPBE. Perhaps lower in rev-vdW-DF2. With shared crowding, 673 K. The cycles already deposit from 498 K in r²SCAN+rVV10 (solid C) and 323 K in optB88-vdW (solid C), and only the favouring of that solid keeps this from counting. How much of it would form wasn't calculated. At 300 °C rev-vdW-DF2 favours solid C after NiCp2, by 0.99 eV an atom; and NiO after O2, by 0.41 eV an atom. The model keeps such atoms on top, for another dose to remove, so a real film may be less pure, or that solid. With O2 or O3 alone, all 12 checked published processes of Co, Cu, Ni and W gave oxides, which can't grow in these cycles, so the growth of metallic Ni is probably false. With no Hubbard U, rev-vdW-DF2 forms NiO from its elements with a static energy of -1.50 eV, 40% less in size than r²SCAN+rVV10's -2.51, so it may miss an oxide. The precursor's carbon has no sink in the model's main runs, so any that stays shuts the face, and limits the growth by assumption. A lack of deposition by the precursor alone, or a window's upper end, is therefore no sign that it's stable. In the other limit, if its carbon can also become graphite with no barrier, which may be too easy, the precursor alone first goes on depositing at 275 °C in rev-vdW-DF2. Only bare C atoms and chains become graphite, so any other fragments can jam the face, and delay that by over 100 K. NiO leaves as fast as its vapour pressure in the model allows at 550 to 650 °C in RPBE. That rate is an upper bound, and the pressure can be several powers of ten off, so any etching, onset or end of growth there is unsure. Near or below the simulated amounts of O*, DFT's layers rebuild the face or react, so their saturation is unsure, and a real face may go on reacting.", "rev-vdW-DF2": 323.0, "r²SCAN+rVV10": 548.0, "optB88-vdW": 523.0}], "agreement": {"all methods but RPBE": {"on_each_member's_sign": {"agree": 11, "disagree": 0}, "on_each_pair's_order": {"agree": 23, "disagree": 8, "too_close_to_tell": 23}}, "all methods": {"on_each_member's_sign": {"agree": 11, "disagree": 0}, "on_each_pair's_order": {"agree": 23, "disagree": 8, "too_close_to_tell": 23}}, "optB88-vdW against rev-vdW-DF2": {"on_each_member's_sign": {"agree": 10, "disagree": 0}, "on_each_pair's_order": {"agree": 28, "disagree": 4, "too_close_to_tell": 13}, "mean_difference": 35.0, "mean_absolute_difference_as_percent_of_the_mean_size": 7.4, "mean_absolute_difference_in_changes_between_members_as_percent_of_their_mean_size": 41.7}, "r²SCAN+rVV10 against rev-vdW-DF2": {"on_each_member's_sign": {"agree": 10, "disagree": 0}, "on_each_pair's_order": {"agree": 15, "disagree": 7, "too_close_to_tell": 23}, "mean_difference": 67.5, "mean_absolute_difference_as_percent_of_the_mean_size": 16.2, "mean_absolute_difference_in_changes_between_members_as_percent_of_their_mean_size": 101.9}, "RPBE against rev-vdW-DF2": {"on_each_member's_sign": {"agree": 2, "disagree": 0}, "on_each_pair's_order": {"agree": 1, "disagree": 0}, "mean_difference": 0.0, "mean_absolute_difference_as_percent_of_the_mean_size": 0.0, "mean_absolute_difference_in_changes_between_members_as_percent_of_their_mean_size": 0.0}}}, {"quantity": "the lowest temperature at which the precursor by itself goes on depositing its metal, or a carbide, nitride, oxide or phosphide of it, in K", "methods_and_checks": ["Our own mean-field simulations of thermal ALD on one face of the film, every 25 °C from 50 to 650 °C, with rate constants from plane-wave DFT: rev-vdW-DF2's structures and vibrations, and each functional's single points. Doses are 10 Pa of the precursor for 2 s and 100 Pa of each co-reactant for 10 s. optB88-vdW is close kin to rev-vdW-DF2, and RPBE has no dispersion, which can give a molecule a false barrier to landing. The model has only the film's own surface and buries free carbon only where a quantity says so, so it can miss the decomposition that ends a real window. It assumes that by-products never return, so that an uphill cycle can run, that a dose of Si or B limits itself, and that just one layer of a compound film can react in a cycle, and mixes freely. It also assumes that H and a co-reactant's own species don't crowd the precursor's, though in DFT's layers they do. Many windows rest on that, so a note gives rev-vdW-DF2's value with shared crowding where it differs. Each cycle has its own list of steps, whose choice can change a carbon-bearing precursor's growth hundreds of times, and decide whether there is any. A full layer can jam, since a step's products need their whole size in it, which can give a false lack of growth. Growth can be very sensitive to those sizes: making one residue 7% smaller cut one cycle's a hundredfold, and giving fragments that differ only in H their own sizes, in place of one, moved some onsets by over 200 K, in several functionals alike. Growth counts as the film's where it's near its composition, the precursor doesn't go on depositing with its residues, and no one foreign solid stays favoured, with over one atom a nm² of its foreign elements on the face, through all the doses (in unlimited growth, the precursor's) of the last cycle, or of most of the last ones where they swing. One usually is after some dose, so a real film may be impure. Growth doesn't count as self-limited where a longer dose of the precursor, or of a co-reactant with Al or Zn, was found to raise the deposit steeply, to several layers. All four functionals put every checked deposition from a halide, a carbonyl or RuO4 too far uphill, by about half of its enthalpy's mean size, so a lack of growth, or etching, may be false even where they agree. This model missed our pass mark against published processes (70% of each outcome right, and temperatures within 50 K, better than guessing their median and 75% in order). So did an earlier version, whose cases guided its changes. It ran at its own doses, on flat faces, and is fitted to no case, but wasn't built blind to any. Growth counted, self-limited or not, at any temperature that the paper tried, unless one foreign solid stayed favoured. The figures are rev-vdW-DF2's. Its new cases are too few for a pass. Of 6 processes that grew the metal, it grew it in 3, but all of those are just old cases with one more dose. In 6 that grew an oxide or a nitride, it grew no metal, but nothing else either. For 7 precursors, its temperatures of decomposition were a mean 219 K from the published ones (42% of the absolute temperature; +162 K with its sign), or 120 K (23%; +40 K) if their carbon can become graphite, against 85 K for guessing their median. Many of the published ones are only upper bounds, and one is disputed. On the old cases, which are no test of the changes, it grew the metal in 19 of the 24 that did (RPBE in 4, and rev-vdW-DF2 in 2 if every adsorbate crowds every other), and wrongly in 3 of the 11 that didn't. It was off by 78 K (16%; +58 K) in 18 lowest reported temperatures of growth, against 47 K for guessing, and by 267 K (50%; +255 K) in 8 of decomposition, or 126 K (24%; +37 K) with graphite, against 86 K. Temperatures outside 50 to 650 °C count as those ends, and without graphite 9 of the 15 precursors didn't decompose below 650 °C. Most of the processes that grew the metal burn the ligands of Ru, Rh or Ir, and none confirms the model's growth from a chloride, or of a silicide or an aluminide. The model also missed our pass mark on published processes for Co, Cu, Ni, Pt, W and four nitrides, with no silicide or aluminide among them. They were listed beforehand, but the model was then changed after runs on closely related cycles, and a few weren't calculated. In rev-vdW-DF2 it grew the metal in 13 of 15 that did (7 if every adsorbate crowds every other, and 4 in RPBE), though two of those were only a Cu precursor's own decomposition. The count stayed at 13 until more of nitrogen's steps were added, which made it 14, but that came after these results had been seen, so the gain is no test. It grew the metal in just 2 of 12 more that had been set aside as poorer tests. It grew a conducting nitride in 2 of 10 that did, and only from 450 °C. Of 28 that gave an oxide, another nitride or nothing, it wrongly grew the conductor in 11 (4 with that crowding), and nothing in 14. With O₂ or O₃ as the only co-reactant, all 12 processes of Co, Cu, Ni and W really gave oxides, but it gave the metal in 7. It was off by a mean 122 K (23% of the absolute temperature; +89 K with its sign) in 11 lowest reported temperatures of growth, most of all on the nitrides, against 79 K for guessing their median. In 11 temperatures of decomposition, many only bounds and none on Cu or Ni, it was off by 264 K (51%; +264 K), or 135 K (26%; +84 K) with graphite, against 66 K. Those figures count as 650 °C the 2 that didn't grow below that, and the 7 that didn't decompose (1 with graphite)."], "members": [{"member": "Ni(CH2CHCH2)2", "note": "No temperature can be given in RPBE. With shared crowding, 473 K. The precursor's carbon has no sink in the model's main runs, so any that stays shuts the face, and limits the growth by assumption. A lack of deposition by the precursor alone, or a window's upper end, is therefore no sign that it's stable. In the other limit, if its carbon can also become graphite with no barrier, which may be too easy, the precursor alone first goes on depositing at 150 °C in rev-vdW-DF2. Only bare C atoms and chains become graphite, so any other fragments can jam the face, and delay that by over 100 K.", "rev-vdW-DF2": 498.0, "r²SCAN+rVV10": 573.0, "optB88-vdW": 473.0}, {"member": "Ni(CH2CHCH2)Cp", "note": "No temperature can be given in RPBE. With shared crowding, 798 K. The precursor's carbon has no sink in the model's main runs, so any that stays shuts the face, and limits the growth by assumption. A lack of deposition by the precursor alone, or a window's upper end, is therefore no sign that it's stable. In the other limit, if its carbon can also become graphite with no barrier, which may be too easy, the precursor alone first goes on depositing at 300 °C in rev-vdW-DF2. Only bare C atoms and chains become graphite, so any other fragments can jam the face, and delay that by over 100 K.", "rev-vdW-DF2": 823.0, "r²SCAN+rVV10": 873.0, "optB88-vdW": 798.0}, {"member": "Ni(CO)4", "note": "Perhaps lower in RPBE. With no Hubbard U, rev-vdW-DF2 forms NiO from its elements with a static energy of -1.50 eV, 40% less in size than r²SCAN+rVV10's -2.51, so it may miss an oxide. The precursor's carbon has no sink in the model's main runs, so any that stays shuts the face, and limits the growth by assumption. A lack of deposition by the precursor alone, or a window's upper end, is therefore no sign that it's stable. In the other limit, if its carbon can also become graphite with no barrier, which may be too easy, the precursor alone first goes on depositing at 75 °C in rev-vdW-DF2. Only bare C atoms and chains become graphite, so any other fragments can jam the face, and delay that by over 100 K. Near or below the simulated amounts of O*, DFT's layers rebuild the face or react, so their saturation is unsure, and a real face may go on reacting.", "rev-vdW-DF2": 348.0, "r²SCAN+rVV10": 348.0, "optB88-vdW": 348.0, "RPBE": 323.0}, {"member": "Ni(EtCp)2", "note": "No temperature can be given in rev-vdW-DF2, r²SCAN+rVV10, optB88-vdW and RPBE. The precursor's carbon has no sink in the model's main runs, so any that stays shuts the face, and limits the growth by assumption. A lack of deposition by the precursor alone, or a window's upper end, is therefore no sign that it's stable. In the other limit, if its carbon can also become graphite with no barrier, which may be too easy, the precursor alone first goes on depositing at 350 °C in rev-vdW-DF2. Only bare C atoms and chains become graphite, so any other fragments can jam the face, and delay that by over 100 K."}, {"member": "Ni(Me-amd)2", "note": "No temperature can be given in rev-vdW-DF2, r²SCAN+rVV10, optB88-vdW and RPBE. The precursor's carbon has no sink in the model's main runs, so any that stays shuts the face, and limits the growth by assumption. A lack of deposition by the precursor alone, or a window's upper end, is therefore no sign that it's stable. In the other limit, if its carbon can also become graphite with no barrier, which may be too easy, the precursor alone first goes on depositing at 300 °C in rev-vdW-DF2. Only bare C atoms and chains become graphite, so any other fragments can jam the face, and delay that by over 100 K. Near or below the simulated amounts of CN*, DFT's layers rebuild the face or react, so their saturation is unsure, and a real face may go on reacting."}, {"member": "Ni(acac)2", "note": "No temperature can be given in rev-vdW-DF2, r²SCAN+rVV10, optB88-vdW and RPBE. With no Hubbard U, rev-vdW-DF2 forms NiO from its elements with a static energy of -1.50 eV, 40% less in size than r²SCAN+rVV10's -2.51, so it may miss an oxide. The precursor's carbon has no sink in the model's main runs, so any that stays shuts the face, and limits the growth by assumption. A lack of deposition by the precursor alone, or a window's upper end, is therefore no sign that it's stable. In the other limit, if its carbon can also become graphite with no barrier, which may be too easy, the precursor alone first goes on depositing at 225 °C in rev-vdW-DF2. Only bare C atoms and chains become graphite, so any other fragments can jam the face, and delay that by over 100 K. Near or below the simulated amounts of O*, DFT's layers rebuild the face or react, so their saturation is unsure, and a real face may go on reacting."}, {"member": "Ni(dmap)2", "note": "No temperature can be given in r²SCAN+rVV10 and RPBE. With shared crowding, 473 K. With no Hubbard U, rev-vdW-DF2 forms NiO from its elements with a static energy of -1.50 eV, 40% less in size than r²SCAN+rVV10's -2.51, so it may miss an oxide. The precursor's carbon has no sink in the model's main runs, so any that stays shuts the face, and limits the growth by assumption. A lack of deposition by the precursor alone, or a window's upper end, is therefore no sign that it's stable. In the other limit, if its carbon can also become graphite with no barrier, which may be too easy, the precursor alone first goes on depositing at 150 °C in rev-vdW-DF2. Only bare C atoms and chains become graphite, so any other fragments can jam the face, and delay that by over 100 K. Near or below the simulated amounts of O*, DFT's layers rebuild the face or react, so their saturation is unsure, and a real face may go on reacting.", "rev-vdW-DF2": 448.0, "optB88-vdW": 448.0}, {"member": "Ni(iPr-dad)2", "note": "No temperature can be given in rev-vdW-DF2, r²SCAN+rVV10, optB88-vdW and RPBE. The precursor's carbon has no sink in the model's main runs, so any that stays shuts the face, and limits the growth by assumption. A lack of deposition by the precursor alone, or a window's upper end, is therefore no sign that it's stable. In the other limit, if its carbon can also become graphite with no barrier, which may be too easy, the precursor alone first goes on depositing at 200 °C in rev-vdW-DF2. Only bare C atoms and chains become graphite, so any other fragments can jam the face, and delay that by over 100 K."}, {"member": "Ni(tmeda)Cl2", "note": "No temperature can be given in r²SCAN+rVV10. With shared crowding, 798 K. The precursor's carbon has no sink in the model's main runs, so any that stays shuts the face, and limits the growth by assumption. A lack of deposition by the precursor alone, or a window's upper end, is therefore no sign that it's stable. In the other limit, if its carbon can also become graphite with no barrier, which may be too easy, the precursor alone first goes on depositing at 500 °C in rev-vdW-DF2. Only bare C atoms and chains become graphite, so any other fragments can jam the face, and delay that by over 100 K. Each functional takes free Ni(tmeda)Cl2 at its own lowest spin, with 0 unpaired electrons in rev-vdW-DF2, but 2 in r²SCAN+rVV10 and 2 in RPBE. On the face they all began from rev-vdW-DF2's spin, so one that favours another may bind it too weakly, by up to several tenths of an eV.", "rev-vdW-DF2": 773.0, "optB88-vdW": 823.0, "RPBE": 623.0}, {"member": "NiCl2", "note": "For this halide the functionals may err downhill. rev-vdW-DF2's enthalpy of NiCl2(g) → Ni(s) + Cl2(g) at 25 °C is 0.29 eV, 63% under CCSD(T)'s 0.78 (which uses the metal's measured sublimation), and optB88-vdW's is near it. So their growth, above all by the precursor alone, may be false or begin too cold. In rev-vdW-DF2 NiCl2's dose is over 10,000 times its vapour pressure at 50 to 275 °C, so it would probably just condense there. The model doesn't let it, so any growth there may be false.", "rev-vdW-DF2": 598.0, "r²SCAN+rVV10": 923.0, "optB88-vdW": 623.0, "RPBE": 923.0}, {"member": "NiCp(NO)", "note": "With shared crowding, 823 K. With no Hubbard U, rev-vdW-DF2 forms NiO from its elements with a static energy of -1.50 eV, 40% less in size than r²SCAN+rVV10's -2.51, so it may miss an oxide. The precursor's carbon has no sink in the model's main runs, so any that stays shuts the face, and limits the growth by assumption. A lack of deposition by the precursor alone, or a window's upper end, is therefore no sign that it's stable. In the other limit, if its carbon can also become graphite with no barrier, which may be too easy, the precursor alone first goes on depositing at 300 °C in rev-vdW-DF2. Only bare C atoms and chains become graphite, so any other fragments can jam the face, and delay that by over 100 K. Near or below the simulated amounts of O*, DFT's layers rebuild the face or react, so their saturation is unsure, and a real face may go on reacting.", "rev-vdW-DF2": 798.0, "r²SCAN+rVV10": 773.0, "optB88-vdW": 798.0, "RPBE": 673.0}, {"member": "NiCp2", "note": "No temperature can be given in rev-vdW-DF2, r²SCAN+rVV10, optB88-vdW and RPBE. The precursor's carbon has no sink in the model's main runs, so any that stays shuts the face, and limits the growth by assumption. A lack of deposition by the precursor alone, or a window's upper end, is therefore no sign that it's stable. In the other limit, if its carbon can also become graphite with no barrier, which may be too easy, the precursor alone first goes on depositing at 275 °C in rev-vdW-DF2. Only bare C atoms and chains become graphite, so any other fragments can jam the face, and delay that by over 100 K."}], "agreement": {"all methods but RPBE": {"on_each_member's_sign": {"agree": 7, "disagree": 0}, "on_each_pair's_order": {"agree": 15, "disagree": 2, "too_close_to_tell": 4}}, "all methods": {"on_each_member's_sign": {"agree": 7, "disagree": 0}, "on_each_pair's_order": {"agree": 14, "disagree": 3, "too_close_to_tell": 4}}, "optB88-vdW against rev-vdW-DF2": {"on_each_member's_sign": {"agree": 7, "disagree": 0}, "on_each_pair's_order": {"agree": 17, "disagree": 0, "too_close_to_tell": 4}, "mean_difference": 3.57, "mean_absolute_difference_as_percent_of_the_mean_size": 2.9, "mean_absolute_difference_in_changes_between_members_as_percent_of_their_mean_size": 13.5}, "r²SCAN+rVV10 against rev-vdW-DF2": {"on_each_member's_sign": {"agree": 5, "disagree": 0}, "on_each_pair's_order": {"agree": 7, "disagree": 2, "too_close_to_tell": 1}, "mean_difference": 85.0, "mean_absolute_difference_as_percent_of_the_mean_size": 15.5, "mean_absolute_difference_in_changes_between_members_as_percent_of_their_mean_size": 62.0}, "RPBE against rev-vdW-DF2": {"on_each_member's_sign": {"agree": 4, "disagree": 0}, "on_each_pair's_order": {"agree": 3, "disagree": 2, "too_close_to_tell": 1}, "mean_difference": 6.25, "mean_absolute_difference_as_percent_of_the_mean_size": 24.8, "mean_absolute_difference_in_changes_between_members_as_percent_of_their_mean_size": 100.0}}}, {"quantity": "the lowest temperature at which one dose of the precursor by itself leaves a C atom a nm² in broken ligands, in K", "methods_and_checks": ["Our own mean-field simulations of thermal ALD on one face of the film, every 25 °C from 50 to 650 °C, with rate constants from plane-wave DFT: rev-vdW-DF2's structures and vibrations, and each functional's single points. Doses are 10 Pa of the precursor for 2 s and 100 Pa of each co-reactant for 10 s. optB88-vdW is close kin to rev-vdW-DF2, and RPBE has no dispersion, which can give a molecule a false barrier to landing. The model has only the film's own surface and buries free carbon only where a quantity says so, so it can miss the decomposition that ends a real window. It assumes that by-products never return, so that an uphill cycle can run, that a dose of Si or B limits itself, and that just one layer of a compound film can react in a cycle, and mixes freely. It also assumes that H and a co-reactant's own species don't crowd the precursor's, though in DFT's layers they do. Many windows rest on that, so a note gives rev-vdW-DF2's value with shared crowding where it differs. Each cycle has its own list of steps, whose choice can change a carbon-bearing precursor's growth hundreds of times, and decide whether there is any. A full layer can jam, since a step's products need their whole size in it, which can give a false lack of growth. Growth can be very sensitive to those sizes: making one residue 7% smaller cut one cycle's a hundredfold, and giving fragments that differ only in H their own sizes, in place of one, moved some onsets by over 200 K, in several functionals alike. Growth counts as the film's where it's near its composition, the precursor doesn't go on depositing with its residues, and no one foreign solid stays favoured, with over one atom a nm² of its foreign elements on the face, through all the doses (in unlimited growth, the precursor's) of the last cycle, or of most of the last ones where they swing. One usually is after some dose, so a real film may be impure. Growth doesn't count as self-limited where a longer dose of the precursor, or of a co-reactant with Al or Zn, was found to raise the deposit steeply, to several layers. All four functionals put every checked deposition from a halide, a carbonyl or RuO4 too far uphill, by about half of its enthalpy's mean size, so a lack of growth, or etching, may be false even where they agree. This model missed our pass mark against published processes (70% of each outcome right, and temperatures within 50 K, better than guessing their median and 75% in order). So did an earlier version, whose cases guided its changes. It ran at its own doses, on flat faces, and is fitted to no case, but wasn't built blind to any. Growth counted, self-limited or not, at any temperature that the paper tried, unless one foreign solid stayed favoured. The figures are rev-vdW-DF2's. Its new cases are too few for a pass. Of 6 processes that grew the metal, it grew it in 3, but all of those are just old cases with one more dose. In 6 that grew an oxide or a nitride, it grew no metal, but nothing else either. For 7 precursors, its temperatures of decomposition were a mean 219 K from the published ones (42% of the absolute temperature; +162 K with its sign), or 120 K (23%; +40 K) if their carbon can become graphite, against 85 K for guessing their median. Many of the published ones are only upper bounds, and one is disputed. On the old cases, which are no test of the changes, it grew the metal in 19 of the 24 that did (RPBE in 4, and rev-vdW-DF2 in 2 if every adsorbate crowds every other), and wrongly in 3 of the 11 that didn't. It was off by 78 K (16%; +58 K) in 18 lowest reported temperatures of growth, against 47 K for guessing, and by 267 K (50%; +255 K) in 8 of decomposition, or 126 K (24%; +37 K) with graphite, against 86 K. Temperatures outside 50 to 650 °C count as those ends, and without graphite 9 of the 15 precursors didn't decompose below 650 °C. Most of the processes that grew the metal burn the ligands of Ru, Rh or Ir, and none confirms the model's growth from a chloride, or of a silicide or an aluminide. The model also missed our pass mark on published processes for Co, Cu, Ni, Pt, W and four nitrides, with no silicide or aluminide among them. They were listed beforehand, but the model was then changed after runs on closely related cycles, and a few weren't calculated. In rev-vdW-DF2 it grew the metal in 13 of 15 that did (7 if every adsorbate crowds every other, and 4 in RPBE), though two of those were only a Cu precursor's own decomposition. The count stayed at 13 until more of nitrogen's steps were added, which made it 14, but that came after these results had been seen, so the gain is no test. It grew the metal in just 2 of 12 more that had been set aside as poorer tests. It grew a conducting nitride in 2 of 10 that did, and only from 450 °C. Of 28 that gave an oxide, another nitride or nothing, it wrongly grew the conductor in 11 (4 with that crowding), and nothing in 14. With O₂ or O₃ as the only co-reactant, all 12 processes of Co, Cu, Ni and W really gave oxides, but it gave the metal in 7. It was off by a mean 122 K (23% of the absolute temperature; +89 K with its sign) in 11 lowest reported temperatures of growth, most of all on the nitrides, against 79 K for guessing their median. In 11 temperatures of decomposition, many only bounds and none on Cu or Ni, it was off by 264 K (51%; +264 K), or 135 K (26%; +84 K) with graphite, against 66 K. Those figures count as 650 °C the 2 that didn't grow below that, and the 7 that didn't decompose (1 with graphite)."], "members": [{"member": "Ni(CH2CHCH2)2", "note": "Perhaps lower in rev-vdW-DF2, r²SCAN+rVV10 and optB88-vdW. The precursor's carbon has no sink in the model's main runs, so any that stays shuts the face, and limits the growth by assumption. A lack of deposition by the precursor alone, or a window's upper end, is therefore no sign that it's stable. In the other limit, if its carbon can also become graphite with no barrier, which may be too easy, the precursor alone first goes on depositing at 150 °C in rev-vdW-DF2. Only bare C atoms and chains become graphite, so any other fragments can jam the face, and delay that by over 100 K.", "rev-vdW-DF2": 323.0, "r²SCAN+rVV10": 323.0, "optB88-vdW": 323.0, "RPBE": 923.0}, {"member": "Ni(CH2CHCH2)Cp", "note": "None up to 923 K in RPBE. Perhaps lower in rev-vdW-DF2, r²SCAN+rVV10 and optB88-vdW. The precursor's carbon has no sink in the model's main runs, so any that stays shuts the face, and limits the growth by assumption. A lack of deposition by the precursor alone, or a window's upper end, is therefore no sign that it's stable. In the other limit, if its carbon can also become graphite with no barrier, which may be too easy, the precursor alone first goes on depositing at 300 °C in rev-vdW-DF2. Only bare C atoms and chains become graphite, so any other fragments can jam the face, and delay that by over 100 K.", "rev-vdW-DF2": 323.0, "r²SCAN+rVV10": 323.0, "optB88-vdW": 323.0}, {"member": "Ni(CO)4", "note": "None up to 923 K in rev-vdW-DF2, r²SCAN+rVV10, optB88-vdW and RPBE. With no Hubbard U, rev-vdW-DF2 forms NiO from its elements with a static energy of -1.50 eV, 40% less in size than r²SCAN+rVV10's -2.51, so it may miss an oxide. The precursor's carbon has no sink in the model's main runs, so any that stays shuts the face, and limits the growth by assumption. A lack of deposition by the precursor alone, or a window's upper end, is therefore no sign that it's stable. In the other limit, if its carbon can also become graphite with no barrier, which may be too easy, the precursor alone first goes on depositing at 75 °C in rev-vdW-DF2. Only bare C atoms and chains become graphite, so any other fragments can jam the face, and delay that by over 100 K. Near or below the simulated amounts of O*, DFT's layers rebuild the face or react, so their saturation is unsure, and a real face may go on reacting."}, {"member": "Ni(EtCp)2", "note": "None up to 923 K in RPBE. Perhaps lower in rev-vdW-DF2, r²SCAN+rVV10 and optB88-vdW. The precursor's carbon has no sink in the model's main runs, so any that stays shuts the face, and limits the growth by assumption. A lack of deposition by the precursor alone, or a window's upper end, is therefore no sign that it's stable. In the other limit, if its carbon can also become graphite with no barrier, which may be too easy, the precursor alone first goes on depositing at 350 °C in rev-vdW-DF2. Only bare C atoms and chains become graphite, so any other fragments can jam the face, and delay that by over 100 K.", "rev-vdW-DF2": 323.0, "r²SCAN+rVV10": 323.0, "optB88-vdW": 323.0}, {"member": "Ni(Me-amd)2", "note": "None up to 923 K in RPBE. Perhaps lower in rev-vdW-DF2, r²SCAN+rVV10 and optB88-vdW. The precursor's carbon has no sink in the model's main runs, so any that stays shuts the face, and limits the growth by assumption. A lack of deposition by the precursor alone, or a window's upper end, is therefore no sign that it's stable. In the other limit, if its carbon can also become graphite with no barrier, which may be too easy, the precursor alone first goes on depositing at 300 °C in rev-vdW-DF2. Only bare C atoms and chains become graphite, so any other fragments can jam the face, and delay that by over 100 K. Near or below the simulated amounts of CN*, DFT's layers rebuild the face or react, so their saturation is unsure, and a real face may go on reacting.", "rev-vdW-DF2": 323.0, "r²SCAN+rVV10": 323.0, "optB88-vdW": 323.0}, {"member": "Ni(acac)2", "note": "None up to 923 K in RPBE. Perhaps lower in rev-vdW-DF2, r²SCAN+rVV10 and optB88-vdW. With no Hubbard U, rev-vdW-DF2 forms NiO from its elements with a static energy of -1.50 eV, 40% less in size than r²SCAN+rVV10's -2.51, so it may miss an oxide. The precursor's carbon has no sink in the model's main runs, so any that stays shuts the face, and limits the growth by assumption. A lack of deposition by the precursor alone, or a window's upper end, is therefore no sign that it's stable. In the other limit, if its carbon can also become graphite with no barrier, which may be too easy, the precursor alone first goes on depositing at 225 °C in rev-vdW-DF2. Only bare C atoms and chains become graphite, so any other fragments can jam the face, and delay that by over 100 K. Near or below the simulated amounts of O*, DFT's layers rebuild the face or react, so their saturation is unsure, and a real face may go on reacting.", "rev-vdW-DF2": 323.0, "r²SCAN+rVV10": 323.0, "optB88-vdW": 323.0}, {"member": "Ni(dmap)2", "note": "None up to 923 K in RPBE. Perhaps lower in rev-vdW-DF2, r²SCAN+rVV10 and optB88-vdW. With no Hubbard U, rev-vdW-DF2 forms NiO from its elements with a static energy of -1.50 eV, 40% less in size than r²SCAN+rVV10's -2.51, so it may miss an oxide. The precursor's carbon has no sink in the model's main runs, so any that stays shuts the face, and limits the growth by assumption. A lack of deposition by the precursor alone, or a window's upper end, is therefore no sign that it's stable. In the other limit, if its carbon can also become graphite with no barrier, which may be too easy, the precursor alone first goes on depositing at 150 °C in rev-vdW-DF2. Only bare C atoms and chains become graphite, so any other fragments can jam the face, and delay that by over 100 K. Near or below the simulated amounts of O*, DFT's layers rebuild the face or react, so their saturation is unsure, and a real face may go on reacting.", "rev-vdW-DF2": 323.0, "r²SCAN+rVV10": 323.0, "optB88-vdW": 323.0}, {"member": "Ni(iPr-dad)2", "note": "None up to 923 K in RPBE. Perhaps lower in rev-vdW-DF2, r²SCAN+rVV10 and optB88-vdW. The precursor's carbon has no sink in the model's main runs, so any that stays shuts the face, and limits the growth by assumption. A lack of deposition by the precursor alone, or a window's upper end, is therefore no sign that it's stable. In the other limit, if its carbon can also become graphite with no barrier, which may be too easy, the precursor alone first goes on depositing at 200 °C in rev-vdW-DF2. Only bare C atoms and chains become graphite, so any other fragments can jam the face, and delay that by over 100 K.", "rev-vdW-DF2": 323.0, "r²SCAN+rVV10": 323.0, "optB88-vdW": 323.0}, {"member": "Ni(tmeda)Cl2", "note": "With shared crowding, 723 K. The precursor's carbon has no sink in the model's main runs, so any that stays shuts the face, and limits the growth by assumption. A lack of deposition by the precursor alone, or a window's upper end, is therefore no sign that it's stable. In the other limit, if its carbon can also become graphite with no barrier, which may be too easy, the precursor alone first goes on depositing at 500 °C in rev-vdW-DF2. Only bare C atoms and chains become graphite, so any other fragments can jam the face, and delay that by over 100 K. Each functional takes free Ni(tmeda)Cl2 at its own lowest spin, with 0 unpaired electrons in rev-vdW-DF2, but 2 in r²SCAN+rVV10 and 2 in RPBE. On the face they all began from rev-vdW-DF2's spin, so one that favours another may bind it too weakly, by up to several tenths of an eV.", "rev-vdW-DF2": 698.0, "r²SCAN+rVV10": 773.0, "optB88-vdW": 748.0, "RPBE": 423.0}, {"member": "NiCp(NO)", "note": "Perhaps lower in rev-vdW-DF2, r²SCAN+rVV10 and optB88-vdW. With no Hubbard U, rev-vdW-DF2 forms NiO from its elements with a static energy of -1.50 eV, 40% less in size than r²SCAN+rVV10's -2.51, so it may miss an oxide. The precursor's carbon has no sink in the model's main runs, so any that stays shuts the face, and limits the growth by assumption. A lack of deposition by the precursor alone, or a window's upper end, is therefore no sign that it's stable. In the other limit, if its carbon can also become graphite with no barrier, which may be too easy, the precursor alone first goes on depositing at 300 °C in rev-vdW-DF2. Only bare C atoms and chains become graphite, so any other fragments can jam the face, and delay that by over 100 K. Near or below the simulated amounts of O*, DFT's layers rebuild the face or react, so their saturation is unsure, and a real face may go on reacting.", "rev-vdW-DF2": 323.0, "r²SCAN+rVV10": 323.0, "optB88-vdW": 323.0, "RPBE": 448.0}, {"member": "NiCp2", "note": "None up to 923 K in RPBE. Perhaps lower in rev-vdW-DF2, r²SCAN+rVV10 and optB88-vdW. With shared crowding, 348 K. The precursor's carbon has no sink in the model's main runs, so any that stays shuts the face, and limits the growth by assumption. A lack of deposition by the precursor alone, or a window's upper end, is therefore no sign that it's stable. In the other limit, if its carbon can also become graphite with no barrier, which may be too easy, the precursor alone first goes on depositing at 275 °C in rev-vdW-DF2. Only bare C atoms and chains become graphite, so any other fragments can jam the face, and delay that by over 100 K.", "rev-vdW-DF2": 323.0, "r²SCAN+rVV10": 323.0, "optB88-vdW": 323.0}], "agreement": {"all methods but RPBE": {"on_each_member's_sign": {"agree": 10, "disagree": 0}, "on_each_pair's_order": {"agree": 9, "disagree": 0, "too_close_to_tell": 36}}, "all methods": {"on_each_member's_sign": {"agree": 10, "disagree": 0}, "on_each_pair's_order": {"agree": 7, "disagree": 1, "too_close_to_tell": 37}}, "r²SCAN+rVV10 against rev-vdW-DF2": {"on_each_member's_sign": {"agree": 10, "disagree": 0}, "on_each_pair's_order": {"agree": 9, "disagree": 0, "too_close_to_tell": 36}, "mean_difference": 7.5, "mean_absolute_difference_as_percent_of_the_mean_size": 2.1, "mean_absolute_difference_in_changes_between_members_as_percent_of_their_mean_size": 20.0}, "optB88-vdW against rev-vdW-DF2": {"on_each_member's_sign": {"agree": 10, "disagree": 0}, "on_each_pair's_order": {"agree": 9, "disagree": 0, "too_close_to_tell": 36}, "mean_difference": 5.0, "mean_absolute_difference_as_percent_of_the_mean_size": 1.4, "mean_absolute_difference_in_changes_between_members_as_percent_of_their_mean_size": 13.3}, "RPBE against rev-vdW-DF2": {"on_each_member's_sign": {"agree": 3, "disagree": 0}, "on_each_pair's_order": {"agree": 0, "disagree": 1, "too_close_to_tell": 2}, "mean_difference": 150.0, "mean_absolute_difference_as_percent_of_the_mean_size": 74.4, "mean_absolute_difference_in_changes_between_members_as_percent_of_their_mean_size": 233.3}}}, {"quantity": "the lowest temperature at which the precursor by itself goes on depositing if its carbon can also become graphite with no barrier, in K", "methods_and_checks": ["Our own mean-field simulations of thermal ALD on one face of the film, every 25 °C from 50 to 650 °C, with rate constants from plane-wave DFT: rev-vdW-DF2's structures and vibrations, and each functional's single points. Doses are 10 Pa of the precursor for 2 s and 100 Pa of each co-reactant for 10 s. optB88-vdW is close kin to rev-vdW-DF2, and RPBE has no dispersion, which can give a molecule a false barrier to landing. The model has only the film's own surface and buries free carbon only where a quantity says so, so it can miss the decomposition that ends a real window. It assumes that by-products never return, so that an uphill cycle can run, that a dose of Si or B limits itself, and that just one layer of a compound film can react in a cycle, and mixes freely. It also assumes that H and a co-reactant's own species don't crowd the precursor's, though in DFT's layers they do. Many windows rest on that, so a note gives rev-vdW-DF2's value with shared crowding where it differs. Each cycle has its own list of steps, whose choice can change a carbon-bearing precursor's growth hundreds of times, and decide whether there is any. A full layer can jam, since a step's products need their whole size in it, which can give a false lack of growth. Growth can be very sensitive to those sizes: making one residue 7% smaller cut one cycle's a hundredfold, and giving fragments that differ only in H their own sizes, in place of one, moved some onsets by over 200 K, in several functionals alike. Growth counts as the film's where it's near its composition, the precursor doesn't go on depositing with its residues, and no one foreign solid stays favoured, with over one atom a nm² of its foreign elements on the face, through all the doses (in unlimited growth, the precursor's) of the last cycle, or of most of the last ones where they swing. One usually is after some dose, so a real film may be impure. Growth doesn't count as self-limited where a longer dose of the precursor, or of a co-reactant with Al or Zn, was found to raise the deposit steeply, to several layers. All four functionals put every checked deposition from a halide, a carbonyl or RuO4 too far uphill, by about half of its enthalpy's mean size, so a lack of growth, or etching, may be false even where they agree. This model missed our pass mark against published processes (70% of each outcome right, and temperatures within 50 K, better than guessing their median and 75% in order). So did an earlier version, whose cases guided its changes. It ran at its own doses, on flat faces, and is fitted to no case, but wasn't built blind to any. Growth counted, self-limited or not, at any temperature that the paper tried, unless one foreign solid stayed favoured. The figures are rev-vdW-DF2's. Its new cases are too few for a pass. Of 6 processes that grew the metal, it grew it in 3, but all of those are just old cases with one more dose. In 6 that grew an oxide or a nitride, it grew no metal, but nothing else either. For 7 precursors, its temperatures of decomposition were a mean 219 K from the published ones (42% of the absolute temperature; +162 K with its sign), or 120 K (23%; +40 K) if their carbon can become graphite, against 85 K for guessing their median. Many of the published ones are only upper bounds, and one is disputed. On the old cases, which are no test of the changes, it grew the metal in 19 of the 24 that did (RPBE in 4, and rev-vdW-DF2 in 2 if every adsorbate crowds every other), and wrongly in 3 of the 11 that didn't. It was off by 78 K (16%; +58 K) in 18 lowest reported temperatures of growth, against 47 K for guessing, and by 267 K (50%; +255 K) in 8 of decomposition, or 126 K (24%; +37 K) with graphite, against 86 K. Temperatures outside 50 to 650 °C count as those ends, and without graphite 9 of the 15 precursors didn't decompose below 650 °C. Most of the processes that grew the metal burn the ligands of Ru, Rh or Ir, and none confirms the model's growth from a chloride, or of a silicide or an aluminide. The model also missed our pass mark on published processes for Co, Cu, Ni, Pt, W and four nitrides, with no silicide or aluminide among them. They were listed beforehand, but the model was then changed after runs on closely related cycles, and a few weren't calculated. In rev-vdW-DF2 it grew the metal in 13 of 15 that did (7 if every adsorbate crowds every other, and 4 in RPBE), though two of those were only a Cu precursor's own decomposition. The count stayed at 13 until more of nitrogen's steps were added, which made it 14, but that came after these results had been seen, so the gain is no test. It grew the metal in just 2 of 12 more that had been set aside as poorer tests. It grew a conducting nitride in 2 of 10 that did, and only from 450 °C. Of 28 that gave an oxide, another nitride or nothing, it wrongly grew the conductor in 11 (4 with that crowding), and nothing in 14. With O₂ or O₃ as the only co-reactant, all 12 processes of Co, Cu, Ni and W really gave oxides, but it gave the metal in 7. It was off by a mean 122 K (23% of the absolute temperature; +89 K with its sign) in 11 lowest reported temperatures of growth, most of all on the nitrides, against 79 K for guessing their median. In 11 temperatures of decomposition, many only bounds and none on Cu or Ni, it was off by 264 K (51%; +264 K), or 135 K (26%; +84 K) with graphite, against 66 K. Those figures count as 650 °C the 2 that didn't grow below that, and the 7 that didn't decompose (1 with graphite)."], "members": [{"member": "Ni(CH2CHCH2)2", "note": "With shared crowding, 448 K. The precursor's carbon has no sink in the model's main runs, so any that stays shuts the face, and limits the growth by assumption. A lack of deposition by the precursor alone, or a window's upper end, is therefore no sign that it's stable. In the other limit, if its carbon can also become graphite with no barrier, which may be too easy, the precursor alone first goes on depositing at 150 °C in rev-vdW-DF2. Only bare C atoms and chains become graphite, so any other fragments can jam the face, and delay that by over 100 K.", "rev-vdW-DF2": 423.0, "r²SCAN+rVV10": 423.0, "optB88-vdW": 423.0, "RPBE": 848.0}, {"member": "Ni(CH2CHCH2)Cp", "note": "No temperature can be given in RPBE. With shared crowding, 598 K. The precursor's carbon has no sink in the model's main runs, so any that stays shuts the face, and limits the growth by assumption. A lack of deposition by the precursor alone, or a window's upper end, is therefore no sign that it's stable. In the other limit, if its carbon can also become graphite with no barrier, which may be too easy, the precursor alone first goes on depositing at 300 °C in rev-vdW-DF2. Only bare C atoms and chains become graphite, so any other fragments can jam the face, and delay that by over 100 K.", "rev-vdW-DF2": 573.0, "r²SCAN+rVV10": 523.0, "optB88-vdW": 573.0}, {"member": "Ni(CO)4", "note": "Perhaps lower in RPBE. With no Hubbard U, rev-vdW-DF2 forms NiO from its elements with a static energy of -1.50 eV, 40% less in size than r²SCAN+rVV10's -2.51, so it may miss an oxide. The precursor's carbon has no sink in the model's main runs, so any that stays shuts the face, and limits the growth by assumption. A lack of deposition by the precursor alone, or a window's upper end, is therefore no sign that it's stable. In the other limit, if its carbon can also become graphite with no barrier, which may be too easy, the precursor alone first goes on depositing at 75 °C in rev-vdW-DF2. Only bare C atoms and chains become graphite, so any other fragments can jam the face, and delay that by over 100 K. Near or below the simulated amounts of O*, DFT's layers rebuild the face or react, so their saturation is unsure, and a real face may go on reacting.", "rev-vdW-DF2": 348.0, "r²SCAN+rVV10": 348.0, "optB88-vdW": 348.0, "RPBE": 323.0}, {"member": "Ni(EtCp)2", "note": "No temperature can be given in RPBE. The precursor's carbon has no sink in the model's main runs, so any that stays shuts the face, and limits the growth by assumption. A lack of deposition by the precursor alone, or a window's upper end, is therefore no sign that it's stable. In the other limit, if its carbon can also become graphite with no barrier, which may be too easy, the precursor alone first goes on depositing at 350 °C in rev-vdW-DF2. Only bare C atoms and chains become graphite, so any other fragments can jam the face, and delay that by over 100 K.", "rev-vdW-DF2": 623.0, "r²SCAN+rVV10": 598.0, "optB88-vdW": 623.0}, {"member": "Ni(Me-amd)2", "note": "No temperature can be given in RPBE. The precursor's carbon has no sink in the model's main runs, so any that stays shuts the face, and limits the growth by assumption. A lack of deposition by the precursor alone, or a window's upper end, is therefore no sign that it's stable. In the other limit, if its carbon can also become graphite with no barrier, which may be too easy, the precursor alone first goes on depositing at 300 °C in rev-vdW-DF2. Only bare C atoms and chains become graphite, so any other fragments can jam the face, and delay that by over 100 K. Near or below the simulated amounts of CN*, DFT's layers rebuild the face or react, so their saturation is unsure, and a real face may go on reacting.", "rev-vdW-DF2": 573.0, "r²SCAN+rVV10": 573.0, "optB88-vdW": 573.0}, {"member": "Ni(acac)2", "note": "No temperature can be given in RPBE. With no Hubbard U, rev-vdW-DF2 forms NiO from its elements with a static energy of -1.50 eV, 40% less in size than r²SCAN+rVV10's -2.51, so it may miss an oxide. The precursor's carbon has no sink in the model's main runs, so any that stays shuts the face, and limits the growth by assumption. A lack of deposition by the precursor alone, or a window's upper end, is therefore no sign that it's stable. In the other limit, if its carbon can also become graphite with no barrier, which may be too easy, the precursor alone first goes on depositing at 225 °C in rev-vdW-DF2. Only bare C atoms and chains become graphite, so any other fragments can jam the face, and delay that by over 100 K. Near or below the simulated amounts of O*, DFT's layers rebuild the face or react, so their saturation is unsure, and a real face may go on reacting.", "rev-vdW-DF2": 498.0, "r²SCAN+rVV10": 473.0, "optB88-vdW": 473.0}, {"member": "Ni(dmap)2", "note": "No temperature can be given in RPBE. With shared crowding, 448 K. With no Hubbard U, rev-vdW-DF2 forms NiO from its elements with a static energy of -1.50 eV, 40% less in size than r²SCAN+rVV10's -2.51, so it may miss an oxide. The precursor's carbon has no sink in the model's main runs, so any that stays shuts the face, and limits the growth by assumption. A lack of deposition by the precursor alone, or a window's upper end, is therefore no sign that it's stable. In the other limit, if its carbon can also become graphite with no barrier, which may be too easy, the precursor alone first goes on depositing at 150 °C in rev-vdW-DF2. Only bare C atoms and chains become graphite, so any other fragments can jam the face, and delay that by over 100 K. Near or below the simulated amounts of O*, DFT's layers rebuild the face or react, so their saturation is unsure, and a real face may go on reacting.", "rev-vdW-DF2": 423.0, "r²SCAN+rVV10": 448.0, "optB88-vdW": 423.0}, {"member": "Ni(iPr-dad)2", "note": "No temperature can be given in RPBE. With shared crowding, 498 K. The precursor's carbon has no sink in the model's main runs, so any that stays shuts the face, and limits the growth by assumption. A lack of deposition by the precursor alone, or a window's upper end, is therefore no sign that it's stable. In the other limit, if its carbon can also become graphite with no barrier, which may be too easy, the precursor alone first goes on depositing at 200 °C in rev-vdW-DF2. Only bare C atoms and chains become graphite, so any other fragments can jam the face, and delay that by over 100 K.", "rev-vdW-DF2": 473.0, "r²SCAN+rVV10": 498.0, "optB88-vdW": 498.0}, {"member": "Ni(tmeda)Cl2", "note": "With shared crowding, 798 K. The precursor's carbon has no sink in the model's main runs, so any that stays shuts the face, and limits the growth by assumption. A lack of deposition by the precursor alone, or a window's upper end, is therefore no sign that it's stable. In the other limit, if its carbon can also become graphite with no barrier, which may be too easy, the precursor alone first goes on depositing at 500 °C in rev-vdW-DF2. Only bare C atoms and chains become graphite, so any other fragments can jam the face, and delay that by over 100 K. Each functional takes free Ni(tmeda)Cl2 at its own lowest spin, with 0 unpaired electrons in rev-vdW-DF2, but 2 in r²SCAN+rVV10 and 2 in RPBE. On the face they all began from rev-vdW-DF2's spin, so one that favours another may bind it too weakly, by up to several tenths of an eV.", "rev-vdW-DF2": 773.0, "r²SCAN+rVV10": 898.0, "optB88-vdW": 773.0, "RPBE": 598.0}, {"member": "NiCp(NO)", "note": "With shared crowding, 598 K. With no Hubbard U, rev-vdW-DF2 forms NiO from its elements with a static energy of -1.50 eV, 40% less in size than r²SCAN+rVV10's -2.51, so it may miss an oxide. The precursor's carbon has no sink in the model's main runs, so any that stays shuts the face, and limits the growth by assumption. A lack of deposition by the precursor alone, or a window's upper end, is therefore no sign that it's stable. In the other limit, if its carbon can also become graphite with no barrier, which may be too easy, the precursor alone first goes on depositing at 300 °C in rev-vdW-DF2. Only bare C atoms and chains become graphite, so any other fragments can jam the face, and delay that by over 100 K. Near or below the simulated amounts of O*, DFT's layers rebuild the face or react, so their saturation is unsure, and a real face may go on reacting.", "rev-vdW-DF2": 573.0, "r²SCAN+rVV10": 548.0, "optB88-vdW": 598.0, "RPBE": 573.0}, {"member": "NiCp2", "note": "No temperature can be given in RPBE. With shared crowding, 573 K. The precursor's carbon has no sink in the model's main runs, so any that stays shuts the face, and limits the growth by assumption. A lack of deposition by the precursor alone, or a window's upper end, is therefore no sign that it's stable. In the other limit, if its carbon can also become graphite with no barrier, which may be too easy, the precursor alone first goes on depositing at 275 °C in rev-vdW-DF2. Only bare C atoms and chains become graphite, so any other fragments can jam the face, and delay that by over 100 K.", "rev-vdW-DF2": 548.0, "r²SCAN+rVV10": 523.0, "optB88-vdW": 548.0}], "agreement": {"all methods but RPBE": {"on_each_member's_sign": {"agree": 11, "disagree": 0}, "on_each_pair's_order": {"agree": 42, "disagree": 0, "too_close_to_tell": 13}}, "all methods": {"on_each_member's_sign": {"agree": 11, "disagree": 0}, "on_each_pair's_order": {"agree": 39, "disagree": 2, "too_close_to_tell": 14}}, "r²SCAN+rVV10 against rev-vdW-DF2": {"on_each_member's_sign": {"agree": 11, "disagree": 0}, "on_each_pair's_order": {"agree": 43, "disagree": 0, "too_close_to_tell": 12}, "mean_difference": 2.27, "mean_absolute_difference_as_percent_of_the_mean_size": 5.6, "mean_absolute_difference_in_changes_between_members_as_percent_of_their_mean_size": 35.6}, "optB88-vdW against rev-vdW-DF2": {"on_each_member's_sign": {"agree": 11, "disagree": 0}, "on_each_pair's_order": {"agree": 46, "disagree": 0, "too_close_to_tell": 9}, "mean_difference": 2.27, "mean_absolute_difference_as_percent_of_the_mean_size": 1.3, "mean_absolute_difference_in_changes_between_members_as_percent_of_their_mean_size": 9.6}, "RPBE against rev-vdW-DF2": {"on_each_member's_sign": {"agree": 4, "disagree": 0}, "on_each_pair's_order": {"agree": 3, "disagree": 2, "too_close_to_tell": 1}, "mean_difference": 56.2, "mean_absolute_difference_as_percent_of_the_mean_size": 29.5, "mean_absolute_difference_in_changes_between_members_as_percent_of_their_mean_size": 128.1}}}, {"quantity": "the width of the film's window of self-limited growth up to 400 °C, in K (25 for each temperature in it)", "methods_and_checks": ["Our own mean-field simulations of thermal ALD on one face of the film, every 25 °C from 50 to 650 °C, with rate constants from plane-wave DFT: rev-vdW-DF2's structures and vibrations, and each functional's single points. Doses are 10 Pa of the precursor for 2 s and 100 Pa of each co-reactant for 10 s. optB88-vdW is close kin to rev-vdW-DF2, and RPBE has no dispersion, which can give a molecule a false barrier to landing. The model has only the film's own surface and buries free carbon only where a quantity says so, so it can miss the decomposition that ends a real window. It assumes that by-products never return, so that an uphill cycle can run, that a dose of Si or B limits itself, and that just one layer of a compound film can react in a cycle, and mixes freely. It also assumes that H and a co-reactant's own species don't crowd the precursor's, though in DFT's layers they do. Many windows rest on that, so a note gives rev-vdW-DF2's value with shared crowding where it differs. Each cycle has its own list of steps, whose choice can change a carbon-bearing precursor's growth hundreds of times, and decide whether there is any. A full layer can jam, since a step's products need their whole size in it, which can give a false lack of growth. Growth can be very sensitive to those sizes: making one residue 7% smaller cut one cycle's a hundredfold, and giving fragments that differ only in H their own sizes, in place of one, moved some onsets by over 200 K, in several functionals alike. Growth counts as the film's where it's near its composition, the precursor doesn't go on depositing with its residues, and no one foreign solid stays favoured, with over one atom a nm² of its foreign elements on the face, through all the doses (in unlimited growth, the precursor's) of the last cycle, or of most of the last ones where they swing. One usually is after some dose, so a real film may be impure. Growth doesn't count as self-limited where a longer dose of the precursor, or of a co-reactant with Al or Zn, was found to raise the deposit steeply, to several layers. All four functionals put every checked deposition from a halide, a carbonyl or RuO4 too far uphill, by about half of its enthalpy's mean size, so a lack of growth, or etching, may be false even where they agree. This model missed our pass mark against published processes (70% of each outcome right, and temperatures within 50 K, better than guessing their median and 75% in order). So did an earlier version, whose cases guided its changes. It ran at its own doses, on flat faces, and is fitted to no case, but wasn't built blind to any. Growth counted, self-limited or not, at any temperature that the paper tried, unless one foreign solid stayed favoured. The figures are rev-vdW-DF2's. Its new cases are too few for a pass. Of 6 processes that grew the metal, it grew it in 3, but all of those are just old cases with one more dose. In 6 that grew an oxide or a nitride, it grew no metal, but nothing else either. For 7 precursors, its temperatures of decomposition were a mean 219 K from the published ones (42% of the absolute temperature; +162 K with its sign), or 120 K (23%; +40 K) if their carbon can become graphite, against 85 K for guessing their median. Many of the published ones are only upper bounds, and one is disputed. On the old cases, which are no test of the changes, it grew the metal in 19 of the 24 that did (RPBE in 4, and rev-vdW-DF2 in 2 if every adsorbate crowds every other), and wrongly in 3 of the 11 that didn't. It was off by 78 K (16%; +58 K) in 18 lowest reported temperatures of growth, against 47 K for guessing, and by 267 K (50%; +255 K) in 8 of decomposition, or 126 K (24%; +37 K) with graphite, against 86 K. Temperatures outside 50 to 650 °C count as those ends, and without graphite 9 of the 15 precursors didn't decompose below 650 °C. Most of the processes that grew the metal burn the ligands of Ru, Rh or Ir, and none confirms the model's growth from a chloride, or of a silicide or an aluminide. The model also missed our pass mark on published processes for Co, Cu, Ni, Pt, W and four nitrides, with no silicide or aluminide among them. They were listed beforehand, but the model was then changed after runs on closely related cycles, and a few weren't calculated. In rev-vdW-DF2 it grew the metal in 13 of 15 that did (7 if every adsorbate crowds every other, and 4 in RPBE), though two of those were only a Cu precursor's own decomposition. The count stayed at 13 until more of nitrogen's steps were added, which made it 14, but that came after these results had been seen, so the gain is no test. It grew the metal in just 2 of 12 more that had been set aside as poorer tests. It grew a conducting nitride in 2 of 10 that did, and only from 450 °C. Of 28 that gave an oxide, another nitride or nothing, it wrongly grew the conductor in 11 (4 with that crowding), and nothing in 14. With O₂ or O₃ as the only co-reactant, all 12 processes of Co, Cu, Ni and W really gave oxides, but it gave the metal in 7. It was off by a mean 122 K (23% of the absolute temperature; +89 K with its sign) in 11 lowest reported temperatures of growth, most of all on the nitrides, against 79 K for guessing their median. In 11 temperatures of decomposition, many only bounds and none on Cu or Ni, it was off by 264 K (51%; +264 K), or 135 K (26%; +84 K) with graphite, against 66 K. Those figures count as 650 °C the 2 that didn't grow below that, and the 7 that didn't decompose (1 with graphite)."], "members": [{"member": "Ni(CH2CHCH2)2", "note": "With shared crowding, 0 K. The precursor's own deposition leaves 0 K of rev-vdW-DF2's window if its carbon can also become graphite with no barrier. At 200 °C rev-vdW-DF2 favours solid C after Ni(CH2CHCH2)2, by 1.19 eV an atom; and NiO after O2, by 0.46 eV an atom. The model keeps such atoms on top, for another dose to remove, so a real film may be less pure, or that solid. With O2 or O3 alone, all 12 checked published processes of Co, Cu, Ni and W gave oxides, which can't grow in these cycles, so the growth of metallic Ni is probably false. With no Hubbard U, rev-vdW-DF2 forms NiO from its elements with a static energy of -1.50 eV, 40% less in size than r²SCAN+rVV10's -2.51, so it may miss an oxide. The precursor's carbon has no sink in the model's main runs, so any that stays shuts the face, and limits the growth by assumption. A lack of deposition by the precursor alone, or a window's upper end, is therefore no sign that it's stable. In the other limit, if its carbon can also become graphite with no barrier, which may be too easy, the precursor alone first goes on depositing at 150 °C in rev-vdW-DF2. Only bare C atoms and chains become graphite, so any other fragments can jam the face, and delay that by over 100 K. NiO leaves as fast as its vapour pressure in the model allows at 550 to 650 °C in RPBE. That rate is an upper bound, and the pressure can be several powers of ten off, so any etching, onset or end of growth there is unsure. Near or below the simulated amounts of O*, DFT's layers rebuild the face or react, so their saturation is unsure, and a real face may go on reacting.", "rev-vdW-DF2": 125.0, "r²SCAN+rVV10": 100.0, "optB88-vdW": 75.0, "RPBE": 0.0}, {"member": "Ni(CH2CHCH2)Cp", "note": "With shared crowding, 0 K. The precursor's own deposition leaves 50 K of rev-vdW-DF2's window if its carbon can also become graphite with no barrier. At 325 °C rev-vdW-DF2 favours solid C after Ni(CH2CHCH2)Cp, by 0.93 eV an atom; and NiO after O2, by 0.39 eV an atom. The model keeps such atoms on top, for another dose to remove, so a real film may be less pure, or that solid. With O2 or O3 alone, all 12 checked published processes of Co, Cu, Ni and W gave oxides, which can't grow in these cycles, so the growth of metallic Ni is probably false. With no Hubbard U, rev-vdW-DF2 forms NiO from its elements with a static energy of -1.50 eV, 40% less in size than r²SCAN+rVV10's -2.51, so it may miss an oxide. The precursor's carbon has no sink in the model's main runs, so any that stays shuts the face, and limits the growth by assumption. A lack of deposition by the precursor alone, or a window's upper end, is therefore no sign that it's stable. In the other limit, if its carbon can also become graphite with no barrier, which may be too easy, the precursor alone first goes on depositing at 300 °C in rev-vdW-DF2. Only bare C atoms and chains become graphite, so any other fragments can jam the face, and delay that by over 100 K. NiO leaves as fast as its vapour pressure in the model allows at 550 to 650 °C in RPBE. That rate is an upper bound, and the pressure can be several powers of ten off, so any etching, onset or end of growth there is unsure. Near or below the simulated amounts of O*, DFT's layers rebuild the face or react, so their saturation is unsure, and a real face may go on reacting.", "rev-vdW-DF2": 175.0, "r²SCAN+rVV10": 175.0, "optB88-vdW": 175.0, "RPBE": 0.0}, {"member": "Ni(CO)4", "note": "With shared crowding, 0 K. At 75 °C rev-vdW-DF2 favours solid NiO after O2, by 0.54 eV an atom. The model keeps such atoms on top, for another dose to remove, so a real film may be less pure, or that solid. With O2 or O3 alone, all 12 checked published processes of Co, Cu, Ni and W gave oxides, which can't grow in these cycles, so the growth of metallic Ni is probably false. With no Hubbard U, rev-vdW-DF2 forms NiO from its elements with a static energy of -1.50 eV, 40% less in size than r²SCAN+rVV10's -2.51, so it may miss an oxide. The precursor's carbon has no sink in the model's main runs, so any that stays shuts the face, and limits the growth by assumption. A lack of deposition by the precursor alone, or a window's upper end, is therefore no sign that it's stable. In the other limit, if its carbon can also become graphite with no barrier, which may be too easy, the precursor alone first goes on depositing at 75 °C in rev-vdW-DF2. Only bare C atoms and chains become graphite, so any other fragments can jam the face, and delay that by over 100 K. NiO leaves as fast as its vapour pressure in the model allows at 550 to 650 °C in RPBE. That rate is an upper bound, and the pressure can be several powers of ten off, so any etching, onset or end of growth there is unsure. Near or below the simulated amounts of O*, DFT's layers rebuild the face or react, so their saturation is unsure, and a real face may go on reacting.", "RPBE": 0.0}, {"member": "Ni(EtCp)2", "note": "With shared crowding, 0 K. The precursor's own deposition leaves 175 K of rev-vdW-DF2's window if its carbon can also become graphite with no barrier. At 300 °C rev-vdW-DF2 favours solid C after Ni(EtCp)2, by 0.93 eV an atom; and NiO after O2, by 0.41 eV an atom. The model keeps such atoms on top, for another dose to remove, so a real film may be less pure, or that solid. With O2 or O3 alone, all 12 checked published processes of Co, Cu, Ni and W gave oxides, which can't grow in these cycles, so the growth of metallic Ni is probably false. With no Hubbard U, rev-vdW-DF2 forms NiO from its elements with a static energy of -1.50 eV, 40% less in size than r²SCAN+rVV10's -2.51, so it may miss an oxide. The precursor's carbon has no sink in the model's main runs, so any that stays shuts the face, and limits the growth by assumption. A lack of deposition by the precursor alone, or a window's upper end, is therefore no sign that it's stable. In the other limit, if its carbon can also become graphite with no barrier, which may be too easy, the precursor alone first goes on depositing at 350 °C in rev-vdW-DF2. Only bare C atoms and chains become graphite, so any other fragments can jam the face, and delay that by over 100 K. NiO leaves as fast as its vapour pressure in the model allows at 550 to 650 °C in RPBE. That rate is an upper bound, and the pressure can be several powers of ten off, so any etching, onset or end of growth there is unsure. Near or below the simulated amounts of O*, DFT's layers rebuild the face or react, so their saturation is unsure, and a real face may go on reacting.", "rev-vdW-DF2": 250.0, "r²SCAN+rVV10": 200.0, "optB88-vdW": 250.0, "RPBE": 0.0}, {"member": "Ni(Me-amd)2", "note": "With shared crowding, 0 K. The precursor's own deposition leaves 175 K of rev-vdW-DF2's window if its carbon can also become graphite with no barrier. At 275 °C rev-vdW-DF2 favours solid C after Ni(Me-amd)2, by 1.01 eV an atom; and NiO after O2, by 0.42 eV an atom. The model keeps such atoms on top, for another dose to remove, so a real film may be less pure, or that solid. With O2 or O3 alone, all 12 checked published processes of Co, Cu, Ni and W gave oxides, which can't grow in these cycles, so the growth of metallic Ni is probably false. With no Hubbard U, rev-vdW-DF2 forms NiO from its elements with a static energy of -1.50 eV, 40% less in size than r²SCAN+rVV10's -2.51, so it may miss an oxide. The precursor's carbon has no sink in the model's main runs, so any that stays shuts the face, and limits the growth by assumption. A lack of deposition by the precursor alone, or a window's upper end, is therefore no sign that it's stable. In the other limit, if its carbon can also become graphite with no barrier, which may be too easy, the precursor alone first goes on depositing at 300 °C in rev-vdW-DF2. Only bare C atoms and chains become graphite, so any other fragments can jam the face, and delay that by over 100 K. NiO leaves as fast as its vapour pressure in the model allows at 550 to 650 °C in RPBE. That rate is an upper bound, and the pressure can be several powers of ten off, so any etching, onset or end of growth there is unsure. Near or below the simulated amounts of CN* and O*, DFT's layers rebuild the face or react, so their saturation is unsure, and a real face may go on reacting.", "rev-vdW-DF2": 275.0, "r²SCAN+rVV10": 125.0, "optB88-vdW": 250.0, "RPBE": 0.0}, {"member": "Ni(acac)2", "note": "With shared crowding, 0 K. The precursor's own deposition leaves 50 K of rev-vdW-DF2's window if its carbon can also become graphite with no barrier. At 300 °C rev-vdW-DF2 favours solid C after Ni(acac)2, by 0.96 eV an atom; and NiO after O2, by 0.41 eV an atom. The model keeps such atoms on top, for another dose to remove, so a real film may be less pure, or that solid. With O2 or O3 alone, all 12 checked published processes of Co, Cu, Ni and W gave oxides, which can't grow in these cycles, so the growth of metallic Ni is probably false. With no Hubbard U, rev-vdW-DF2 forms NiO from its elements with a static energy of -1.50 eV, 40% less in size than r²SCAN+rVV10's -2.51, so it may miss an oxide. The precursor's carbon has no sink in the model's main runs, so any that stays shuts the face, and limits the growth by assumption. A lack of deposition by the precursor alone, or a window's upper end, is therefore no sign that it's stable. In the other limit, if its carbon can also become graphite with no barrier, which may be too easy, the precursor alone first goes on depositing at 225 °C in rev-vdW-DF2. Only bare C atoms and chains become graphite, so any other fragments can jam the face, and delay that by over 100 K. NiO leaves as fast as its vapour pressure in the model allows at 550 to 650 °C in RPBE. That rate is an upper bound, and the pressure can be several powers of ten off, so any etching, onset or end of growth there is unsure. Near or below the simulated amounts of O*, DFT's layers rebuild the face or react, so their saturation is unsure, and a real face may go on reacting.", "rev-vdW-DF2": 250.0, "r²SCAN+rVV10": 225.0, "optB88-vdW": 250.0, "RPBE": 0.0}, {"member": "Ni(dmap)2", "note": "With O2 or O3 alone, all 12 checked published processes of Co, Cu, Ni and W gave oxides, which can't grow in these cycles, so the growth of metallic Ni is probably false. With no Hubbard U, rev-vdW-DF2 forms NiO from its elements with a static energy of -1.50 eV, 40% less in size than r²SCAN+rVV10's -2.51, so it may miss an oxide. The precursor's carbon has no sink in the model's main runs, so any that stays shuts the face, and limits the growth by assumption. A lack of deposition by the precursor alone, or a window's upper end, is therefore no sign that it's stable. In the other limit, if its carbon can also become graphite with no barrier, which may be too easy, the precursor alone first goes on depositing at 150 °C in rev-vdW-DF2. Only bare C atoms and chains become graphite, so any other fragments can jam the face, and delay that by over 100 K. NiO leaves as fast as its vapour pressure in the model allows at 550 to 650 °C in RPBE. That rate is an upper bound, and the pressure can be several powers of ten off, so any etching, onset or end of growth there is unsure. Near or below the simulated amounts of O*, DFT's layers rebuild the face or react, so their saturation is unsure, and a real face may go on reacting.", "rev-vdW-DF2": 0.0, "r²SCAN+rVV10": 200.0, "optB88-vdW": 0.0, "RPBE": 0.0}, {"member": "Ni(iPr-dad)2", "note": "With shared crowding, 0 K. The precursor's own deposition leaves 0 K of rev-vdW-DF2's window if its carbon can also become graphite with no barrier. At 325 °C rev-vdW-DF2 favours solid C after Ni(iPr-dad)2, by 0.90 eV an atom; and NiO after O2, by 0.39 eV an atom. The model keeps such atoms on top, for another dose to remove, so a real film may be less pure, or that solid. With O2 or O3 alone, all 12 checked published processes of Co, Cu, Ni and W gave oxides, which can't grow in these cycles, so the growth of metallic Ni is probably false. With no Hubbard U, rev-vdW-DF2 forms NiO from its elements with a static energy of -1.50 eV, 40% less in size than r²SCAN+rVV10's -2.51, so it may miss an oxide. The precursor's carbon has no sink in the model's main runs, so any that stays shuts the face, and limits the growth by assumption. A lack of deposition by the precursor alone, or a window's upper end, is therefore no sign that it's stable. In the other limit, if its carbon can also become graphite with no barrier, which may be too easy, the precursor alone first goes on depositing at 200 °C in rev-vdW-DF2. Only bare C atoms and chains become graphite, so any other fragments can jam the face, and delay that by over 100 K. NiO leaves as fast as its vapour pressure in the model allows at 550 to 650 °C in RPBE. That rate is an upper bound, and the pressure can be several powers of ten off, so any etching, onset or end of growth there is unsure. Near or below the simulated amounts of O*, DFT's layers rebuild the face or react, so their saturation is unsure, and a real face may go on reacting.", "rev-vdW-DF2": 175.0, "r²SCAN+rVV10": 175.0, "optB88-vdW": 175.0, "RPBE": 0.0}, {"member": "Ni(tmeda)Cl2", "note": "With O2 or O3 alone, all 12 checked published processes of Co, Cu, Ni and W gave oxides, which can't grow in these cycles, so the growth of metallic Ni is probably false. With no Hubbard U, rev-vdW-DF2 forms NiO from its elements with a static energy of -1.50 eV, 40% less in size than r²SCAN+rVV10's -2.51, so it may miss an oxide. The precursor's carbon has no sink in the model's main runs, so any that stays shuts the face, and limits the growth by assumption. A lack of deposition by the precursor alone, or a window's upper end, is therefore no sign that it's stable. In the other limit, if its carbon can also become graphite with no barrier, which may be too easy, the precursor alone first goes on depositing at 500 °C in rev-vdW-DF2. Only bare C atoms and chains become graphite, so any other fragments can jam the face, and delay that by over 100 K. NiO leaves as fast as its vapour pressure in the model allows at 550 to 650 °C in RPBE. That rate is an upper bound, and the pressure can be several powers of ten off, so any etching, onset or end of growth there is unsure. Each functional takes free Ni(tmeda)Cl2 at its own lowest spin, with 0 unpaired electrons in rev-vdW-DF2, but 2 in r²SCAN+rVV10 and 2 in RPBE. On the face they all began from rev-vdW-DF2's spin, so one that favours another may bind it too weakly, by up to several tenths of an eV.", "rev-vdW-DF2": 0.0, "r²SCAN+rVV10": 0.0, "optB88-vdW": 0.0, "RPBE": 0.0}, {"member": "NiCl2", "note": "With O2 or O3 alone, all 12 checked published processes of Co, Cu, Ni and W gave oxides, which can't grow in these cycles, so the growth of metallic Ni is probably false. For this halide the functionals may err downhill. rev-vdW-DF2's enthalpy of NiCl2(g) → Ni(s) + Cl2(g) at 25 °C is 0.29 eV, 63% under CCSD(T)'s 0.78 (which uses the metal's measured sublimation), and optB88-vdW's is near it. So their growth, above all by the precursor alone, may be false or begin too cold. With no Hubbard U, rev-vdW-DF2 forms NiO from its elements with a static energy of -1.50 eV, 40% less in size than r²SCAN+rVV10's -2.51, so it may miss an oxide. NiO leaves as fast as its vapour pressure in the model allows at 550 to 650 °C in RPBE. That rate is an upper bound, and the pressure can be several powers of ten off, so any etching, onset or end of growth there is unsure. In rev-vdW-DF2 NiCl2's dose is over 10,000 times its vapour pressure at 50 to 275 °C, so it would probably just condense there. The model doesn't let it, so any growth there may be false. Near or below the simulated amounts of O*, DFT's layers rebuild the face or react, so their saturation is unsure, and a real face may go on reacting.", "rev-vdW-DF2": 0.0, "r²SCAN+rVV10": 0.0, "optB88-vdW": 0.0, "RPBE": 0.0}, {"member": "NiCp(NO)", "note": "With shared crowding, 25 K. The precursor's own deposition leaves 50 K of rev-vdW-DF2's window if its carbon can also become graphite with no barrier. At 325 °C rev-vdW-DF2 favours solid C after NiCp(NO), by 1.05 eV an atom; and NiO after O2, by 0.39 eV an atom. The model keeps such atoms on top, for another dose to remove, so a real film may be less pure, or that solid. With O2 or O3 alone, all 12 checked published processes of Co, Cu, Ni and W gave oxides, which can't grow in these cycles, so the growth of metallic Ni is probably false. With no Hubbard U, rev-vdW-DF2 forms NiO from its elements with a static energy of -1.50 eV, 40% less in size than r²SCAN+rVV10's -2.51, so it may miss an oxide. The precursor's carbon has no sink in the model's main runs, so any that stays shuts the face, and limits the growth by assumption. A lack of deposition by the precursor alone, or a window's upper end, is therefore no sign that it's stable. In the other limit, if its carbon can also become graphite with no barrier, which may be too easy, the precursor alone first goes on depositing at 300 °C in rev-vdW-DF2. Only bare C atoms and chains become graphite, so any other fragments can jam the face, and delay that by over 100 K. NiO leaves as fast as its vapour pressure in the model allows at 550 to 650 °C in RPBE. That rate is an upper bound, and the pressure can be several powers of ten off, so any etching, onset or end of growth there is unsure. Near or below the simulated amounts of O*, DFT's layers rebuild the face or react, so their saturation is unsure, and a real face may go on reacting.", "rev-vdW-DF2": 175.0, "optB88-vdW": 150.0, "RPBE": 175.0}, {"member": "NiCp2", "note": "With shared crowding, 25 K. The precursor's own deposition leaves 75 K of rev-vdW-DF2's window if its carbon can also become graphite with no barrier. At 300 °C rev-vdW-DF2 favours solid C after NiCp2, by 0.99 eV an atom; and NiO after O2, by 0.41 eV an atom. The model keeps such atoms on top, for another dose to remove, so a real film may be less pure, or that solid. With O2 or O3 alone, all 12 checked published processes of Co, Cu, Ni and W gave oxides, which can't grow in these cycles, so the growth of metallic Ni is probably false. With no Hubbard U, rev-vdW-DF2 forms NiO from its elements with a static energy of -1.50 eV, 40% less in size than r²SCAN+rVV10's -2.51, so it may miss an oxide. The precursor's carbon has no sink in the model's main runs, so any that stays shuts the face, and limits the growth by assumption. A lack of deposition by the precursor alone, or a window's upper end, is therefore no sign that it's stable. In the other limit, if its carbon can also become graphite with no barrier, which may be too easy, the precursor alone first goes on depositing at 275 °C in rev-vdW-DF2. Only bare C atoms and chains become graphite, so any other fragments can jam the face, and delay that by over 100 K. NiO leaves as fast as its vapour pressure in the model allows at 550 to 650 °C in RPBE. That rate is an upper bound, and the pressure can be several powers of ten off, so any etching, onset or end of growth there is unsure. Near or below the simulated amounts of O*, DFT's layers rebuild the face or react, so their saturation is unsure, and a real face may go on reacting.", "rev-vdW-DF2": 225.0, "r²SCAN+rVV10": 150.0, "optB88-vdW": 175.0, "RPBE": 0.0}]}]}